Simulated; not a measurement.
{"material": "P6/mmm TaB₂(10-11) on I-42d AgGaS₂(101)", "family": "metals on semiconductors and insulators", "design": {"substrate": "AgGaS2", "film": "TaB2", "fit": 1}, "method": "One abrupt interface between two stoichiometric slabs in vacuum, at 0 K, with the film strained to the substrate. Indices are on the axes of each space group's standard setting. Each crystal was relaxed beforehand in r²SCAN+rVV10 in VASP. The learned potential PET-MAD ranked its faces and endings, and with D3 chose the arrangement, and but for magnetic metals and some other magnets set the film's thinning and inner displacements and each slab's far face, which DFT holds as they are. r²SCAN+rVV10 in our DFT code (PAW, 480 eV, dipole correction) relaxed up to 6 Å on each side of the interface, and the same atoms of each slab alone, for up to three pairs of endings. The values are those of the pair with the highest work of separation less the cost of its two cuts, which is the potential's less what the bare slabs gain in DFT. Band edges are those of the unstrained bulk crystals in HSE06, plus any spin–orbit shift from r²SCAN in VASP, lined up by the atoms' potentials in each slab's middle, and followed to the interface along any field there.", "check_against_measurements": {"summary": "The barriers were compared with published measurements on 249 pairs, whatever face was measured and with a pair's two barriers related by its measured gap, and were 0.45 eV off for electrons and 0.53 for holes (root mean square), with the largest misses on wide gaps. Their differences between two substrates under one metal beat predicting none, though for electrons only narrowly without the gaps of over 5 eV, but those between two metals on one substrate didn't: they were 0.44 eV off against 0.38, though 70% of those measured at 0.2 eV or more had the right sign. The works were compared with those of 62 pairs, mostly from liquid drops on ceramics or glass and then raised by 28% (the median by which the solid metals' calculated surface energies exceed their liquids' measured surface tensions), and were 0.76 J/m² too high on average, most of all on nitrides, SiC and diamond, and their differences were worse than predicting none (1.04 against 0.54 J/m²). The dipole is unchecked. Where two metals' barriers were calculated to differ by 0.65 eV or more, the measured difference was typically a third of that, so a ranking of metals is the calculation's, and may not hold in real contacts. The 25 electron barriers that were calculated at 0.6 eV or less, with 1.5 eV or more for holes, were 0.5 eV too low on average. About a fifth of the library was added after this comparison: most of its magnets, ordered alloys and semimetals, every crystal of over 24 atoms, and those with Pr, Nd or a noble gas. Eleven electron barriers with those metals, seven of them Cr's, were then 0.77 eV off, or 0.43 without Cr on BN, which was 2.2 eV too low. Three more were stopped unfinished.", "properties": {"electron barrier": {"bar": "missed, with an error in a change of substrate of 0.63 eV, against a bar of 0.40 and 1.31 for predicting no change", "least_change_taken_as_resolved": "0.65 eV"}, "hole barrier": {"bar": "missed, with an error in a change of substrate of 0.80 eV, against a bar of 0.40 and 1.71 for predicting no change", "least_change_taken_as_resolved": "0.8 eV"}}, "failed": {"a barrier's change between two metals on one substrate": "an error of 0.44 eV, against a bar of 0.40 and 0.38 for predicting no change", "work of separation": "an error in a change of 1.04 J/m², against a bar of 0.45 and 0.54 for predicting no change"}}, "known_limit": "Against measurements of liquid metals on crystals with a gap, this method's works of separation did worse than predicting no change. They are those of ideal, clean faces, and can be many times the measured ones, above all on diamond, SiC and nitrides. Our DFT code often warns that a k-mesh, which is shifted off Γ, lacks the crystal's symmetry. For 107 bulk crystals with that warning, the HSE06 gaps were within 0.1 eV of VASP's. Its effect on the slabs is untested.", "warnings": ["Nothing tests how far the two crystals would react in time, or whether this interface could be grown. Other faces, endings or oxygen contents can give very different values."], "caution": "Some of these results are doubtful; see the notes after them.", "substrate": {"formula": "AgGaS2", "space_group": "I-42d", "lattice_lengths_A": [5.735, 5.735, 10.313], "face": "(101)", "cells_in_the_ending": 1, "outer_planes_before_relaxing": "Ag, S at 0.6 Å, Ag at 1.3 Å, S at 2.1 Å", "on_the_relaxed_bare_face": "each element's outermost atom lies at a depth of 0.0 Å for S, 0.4 Å for Ag and 2.0 Å for Ga", "hse06_gap_eV": 2.27, "r2scan_rvv10_gap_without_spin_orbit_coupling_eV": 1.56, "spin_orbit_coupling_included": true, "bare_ionisation_energy_eV": 6.22, "bare_electron_affinity_eV": 3.95}, "film": {"formula": "TaB2", "space_group": "P6/mmm", "lattice_lengths_A": [3.082, 3.082, 3.31], "face": "(10-11)", "cells_in_the_ending": 1, "outer_planes_before_relaxing": "B, Ta at 0.3 Å, B at 0.7 Å, B at 2.1 Å", "on_the_relaxed_bare_face": "each element's outermost atom lies at a depth of 0.0 Å for B and 0.4 Å for Ta", "note": "The lattice lengths are the unstrained crystal's, and the bare levels the strained film's.", "bare_work_function_eV": 4.52}, "fit": "5 cells of TaB₂(10-11) on 2 of AgGaS₂(101), with [1-10-1] along [11-1], in 67.7 Å² and 170 atoms; the film is strained by +4.7% and −1.4% in the plane and −0.3% along its normal", "values": {"electron_barrier_eV": 0.43, "hole_barrier_eV": 1.84, "work_of_separation_J_per_m2": 1.34, "shortest_distance_across_A": 1.88, "interface_dipole_eV": 0.14}, "standard_errors": {}, "definitions": {"electron_barrier_eV": "The substrate's conduction edge less the Fermi level.", "hole_barrier_eV": "The Fermi level less the substrate's valence edge.", "work_of_separation_J_per_m2": "The energy to part the interface into two relaxed slabs, with the film still strained.", "shortest_distance_across_A": "The shortest distance between an atom of the substrate and one of the film.", "interface_dipole_eV": "How far joining raises the film's levels against the substrate's, from where a common vacuum level puts them."}, "search": ["the learned potential PET-MAD, with D3's dispersion, relaxed 32 placings of 2 pairs of endings, and has a work of separation of 1.57 J/m² for this one", "AgGaS₂ ends, before relaxing and in one cell of its face, in Ag, S at 0.6 Å, Ag at 1.3 Å, S at 2.1 Å", "TaB₂ ends, before relaxing and in one cell of its face, in B, Ta at 0.3 Å, B at 0.7 Å, B at 2.1 Å"], "other_endings": ["in the same DFT with AgGaS₂ ending in S, Ga at 0.4 Å, S at 1.1 Å, Ga at 1.7 Å, which ranks 0.06 J/m² behind: electron barrier 0.90 eV, hole barrier 1.37 eV, dipole −0.68 eV and work of separation 1.28 J/m², with a bare ionisation energy of 6.56 eV for AgGaS₂ and B–S nearest across (its joined cell's furthest atom, of Ga, moved 1.14 Å; less sure, for the start of a reaction or of mixing)"], "bonding": "shortest distance across 1.88 Å (B–S, the film's atom first); contacts within 1.17 times their covalent radii and 0.7 Å of both atoms' shortest: B–S 1.5 per nm² at 1.88 Å, B–Ag 5.9 per nm² at 2.19–2.37 Å, Ta–S 1.5 per nm² at 2.70 Å, Ta–Ag 5.9 per nm² at 2.84–3.03 Å", "structure": {"cell_A": [[-2.867, 5.9, 0.0], [-8.602, -5.9, 0.0], [0.0, 0.0, 50.4]], "symbols": "S Ga S Ga S Ag S Ag S Ga S Ga S Ag S Ag S Ga S Ga S Ag S Ag S Ga S Ga S Ag S Ag S Ga S Ga S Ag S Ag S Ga S Ga S Ag S Ag S Ga S Ga S Ag S Ag S Ga S Ga S Ag S Ag S Ga S Ga S Ag S Ag S Ga S Ga S Ag S Ag B Ta B B Ta B B Ta B B Ta B B Ta B B Ta B B Ta B B Ta B B Ta B B Ta B B Ta B B Ta B B Ta B B Ta B B Ta B B Ta B B Ta B B Ta B B Ta B B Ta B B Ta B B Ta B B Ta B B Ta B B Ta B B Ta B B Ta B B Ta B B Ta B B Ta B", "substrate_atoms": 80, "positions_from_the_learned_potential_A": [[-9.95, -2.49, 6.94], [-8.94, -0.84, 7.95], [-4.15, 1.16, 7.73], [-2.86, 2.86, 8.5], [-7.05, -1.19, 9.06], [-8.48, -5.08, 9.77], [-1.68, 2.48, 10.44], [-8.61, -1.61, 11.04], [-4.3, 0.33, 11.89], [-2.87, 2.05, 12.33], [-6.95, -2.03, 12.95], [-2.87, 5.69, 13.58], [-1.43, 1.51, 14.02], [-8.6, -2.46, 14.83], [-10.25, -0.64, 15.46], [-2.87, 1.19, 16.09], [-7.17, -2.78, 16.9], [-2.87, 4.83, 17.34], [-1.22, 0.76, 17.97], [-8.6, -3.32, 18.59], [-10.04, -1.6, 19.03], [-2.87, 0.33, 19.84], [-4.52, 2.15, 20.47], [-2.87, 3.97, 21.1], [-1.43, 0.0, 21.91], [-8.6, -4.18, 22.35], [-9.82, -2.36, 22.98], [-8.6, -0.53, 23.6], [-4.3, 1.18, 24.04], [-2.87, 3.11, 24.86], [-7.39, -0.96, 25.48], [-8.47, -5.18, 26.13], [-1.38, 2.62, 26.96], [-8.62, -1.48, 27.31], [-4.12, 0.31, 28.13], [-2.88, 2.18, 28.61], [-6.99, -1.92, 28.84], [-5.19, -0.46, 30.37], [-2.55, 1.42, 31.0], [-8.37, -1.03, 30.66], [-4.22, -2.49, 6.94], [-3.21, -0.84, 7.95], [-7.01, -4.74, 7.73], [-5.73, -3.04, 8.5], [-4.18, 4.71, 9.06], [-5.61, 0.82, 9.77], [-7.41, 2.48, 10.44], [-2.87, -1.61, 11.04], [-10.04, 0.33, 11.89], [-5.73, -3.85, 12.33], [-4.08, 3.87, 12.95], [-5.73, -0.21, 13.58], [-7.17, 1.51, 14.02], [-5.73, 3.44, 14.83], [-4.52, -0.64, 15.46], [-8.6, 1.19, 16.09], [-4.3, 3.12, 16.9], [-5.73, -1.07, 17.34], [-6.95, 0.76, 17.97], [-5.73, 2.58, 18.59], [-4.3, -1.6, 19.03], [-8.6, 0.33, 19.84], [-7.39, -3.75, 20.47], [-5.73, -1.93, 21.1], [-7.17, 0.0, 21.91], [-5.73, 1.72, 22.35], [-4.08, -2.36, 22.98], [-2.87, -0.53, 23.6], [-7.17, -4.72, 24.04], [-5.73, -2.79, 24.86], [-1.65, -0.96, 25.48], [-5.62, 0.75, 26.14], [-7.09, 2.71, 26.85], [-2.85, -1.44, 27.34], [-9.85, 0.3, 28.15], [-5.67, -3.73, 28.53], [-4.03, 4.14, 28.91], [-11.07, 0.03, 30.5], [-7.37, 1.6, 30.34], [-5.49, 3.09, 30.51], [-7.8, -4.05, 43.46], [-5.79, -2.9, 43.07], [-9.46, 0.65, 43.13], [-9.83, -0.44, 41.44], [-7.78, -3.98, 41.08], [-2.86, 5.49, 40.76], [-6.1, -3.89, 39.38], [-9.78, -0.33, 39.03], [-7.71, -3.84, 38.69], [-8.09, -4.93, 37.31], [-6.02, -3.72, 36.97], [-9.71, -0.15, 36.63], [-7.2, -2.44, 35.25], [-8.02, -4.77, 34.91], [-5.96, -3.59, 34.55], [-9.2, 1.28, 33.05], [-7.11, -2.28, 32.95], [-7.96, -4.58, 32.49], [-4.93, 4.21, 43.46], [-2.92, 5.36, 43.07], [-3.72, 3.01, 43.13], [-4.09, 1.92, 41.44], [-4.91, 4.28, 41.08], [-5.72, 1.95, 40.76], [-3.23, 4.37, 39.38], [-4.04, 2.03, 39.03], [-4.85, 4.42, 38.69], [-5.22, 3.33, 37.31], [-3.16, 4.54, 36.97], [-3.97, 2.21, 36.61], [-1.47, -0.08, 35.24], [-5.15, 3.49, 34.9], [-3.09, 4.67, 34.57], [-3.45, 3.66, 33.06], [-1.39, 0.08, 32.91], [-5.08, 3.69, 32.56], [-7.8, 0.67, 43.46], [-5.79, 1.82, 43.07], [-6.59, -0.53, 43.13], [-6.96, -1.62, 41.44], [-7.78, 0.74, 41.08], [-8.59, -1.59, 40.76], [-6.1, 0.83, 39.38], [-6.91, -1.51, 39.03], [-7.71, 0.88, 38.69], [-8.09, -0.21, 37.31], [-6.02, 1.01, 36.96], [-6.83, -1.33, 36.62], [-7.2, 2.29, 35.23], [-8.01, -0.06, 34.94], [-5.98, 1.14, 34.55], [-6.34, 0.07, 33.07], [-7.14, 2.42, 32.84], [-7.99, 0.08, 32.6], [-2.06, 3.03, 43.46], [-8.65, -1.72, 43.07], [-9.46, -4.07, 43.13], [-1.23, 0.74, 41.44], [-2.05, 3.1, 41.08], [-2.86, 0.77, 40.76], [-8.96, -2.71, 39.38], [-1.17, 0.85, 39.03], [-1.98, 3.24, 38.69], [-2.35, 2.15, 37.31], [-8.89, -2.53, 36.96], [-1.1, 1.03, 36.62], [-10.07, -1.26, 35.26], [-2.28, 2.31, 34.89], [-8.83, -2.42, 34.55], [-9.17, -3.43, 33.04], [-10.0, -1.08, 32.96], [-2.18, 2.6, 32.43], [-4.93, -0.51, 43.46], [-2.92, 0.64, 43.07], [-3.72, -1.71, 43.13], [-4.09, -2.8, 41.44], [-4.91, -0.44, 41.08], [-5.72, -2.77, 40.76], [-3.23, -0.35, 39.38], [-4.04, -2.69, 39.03], [-4.85, -0.3, 38.69], [-5.22, -1.39, 37.31], [-3.16, -0.17, 36.96], [-3.97, -2.51, 36.62], [-4.34, 1.11, 35.23], [-5.14, -1.22, 34.89], [-3.09, -0.03, 34.55], [-3.46, -1.11, 33.07], [-4.26, 1.24, 32.89], [-5.1, -1.08, 32.5]], "relaxed_positions_A": [[-9.95, -2.49, 6.94], [-8.94, -0.84, 7.95], [-4.15, 1.16, 7.73], [-2.86, 2.86, 8.5], [-7.05, -1.19, 9.06], [-8.48, -5.08, 9.77], [-1.68, 2.48, 10.44], [-8.61, -1.61, 11.04], [-4.3, 0.33, 11.89], [-2.87, 2.05, 12.33], [-6.95, -2.03, 12.95], [-2.87, 5.69, 13.58], [-1.43, 1.51, 14.02], [-8.6, -2.46, 14.83], [-10.25, -0.64, 15.46], [-2.87, 1.19, 16.09], [-7.17, -2.78, 16.9], [-2.87, 4.83, 17.34], [-1.22, 0.76, 17.97], [-8.6, -3.32, 18.59], [-10.04, -1.6, 19.03], [-2.87, 0.33, 19.84], [-4.52, 2.15, 20.47], [-2.87, 3.97, 21.1], [-1.43, 0.0, 21.91], [-8.6, -4.18, 22.35], [-9.82, -2.36, 22.98], [-8.6, -0.53, 23.6], [-4.3, 1.18, 24.04], [-2.87, 3.11, 24.86], [-7.39, -0.96, 25.48], [-8.49, -5.16, 26.13], [-1.39, 2.64, 26.94], [-8.64, -1.45, 27.32], [-4.1, 0.31, 28.13], [-2.85, 2.18, 28.63], [-7.01, -1.9, 28.82], [-5.22, -0.36, 30.38], [-2.53, 1.42, 31.0], [-8.32, -1.02, 30.69], [-4.22, -2.49, 6.94], [-3.21, -0.84, 7.95], [-7.01, -4.74, 7.73], [-5.73, -3.04, 8.5], [-4.18, 4.71, 9.06], [-5.61, 0.82, 9.77], [-7.41, 2.48, 10.44], [-2.87, -1.61, 11.04], [-10.04, 0.33, 11.89], [-5.73, -3.85, 12.33], [-4.08, 3.87, 12.95], [-5.73, -0.21, 13.58], [-7.17, 1.51, 14.02], [-5.73, 3.44, 14.83], [-4.52, -0.64, 15.46], [-8.6, 1.19, 16.09], [-4.3, 3.12, 16.9], [-5.73, -1.07, 17.34], [-6.95, 0.76, 17.97], [-5.73, 2.58, 18.59], [-4.3, -1.6, 19.03], [-8.6, 0.33, 19.84], [-7.39, -3.75, 20.47], [-5.73, -1.93, 21.1], [-7.17, 0.0, 21.91], [-5.73, 1.72, 22.35], [-4.08, -2.36, 22.98], [-2.87, -0.53, 23.6], [-7.17, -4.72, 24.04], [-5.73, -2.79, 24.86], [-1.65, -0.96, 25.48], [-5.61, 0.76, 26.16], [-7.09, 2.72, 26.84], [-2.83, -1.45, 27.37], [-9.87, 0.32, 28.11], [-5.69, -3.71, 28.51], [-4.06, 4.11, 28.96], [-11.02, 0.04, 30.54], [-7.44, 1.61, 30.32], [-5.43, 2.92, 30.56], [-7.76, -4.05, 43.5], [-5.75, -2.9, 43.1], [-9.42, 0.65, 43.17], [-9.79, -0.44, 41.47], [-7.74, -3.98, 41.12], [-2.82, 5.49, 40.79], [-6.06, -3.89, 39.41], [-9.74, -0.33, 39.07], [-7.68, -3.84, 38.72], [-8.05, -4.92, 37.34], [-6.0, -3.72, 37.01], [-9.68, -0.16, 36.67], [-7.19, -2.44, 35.27], [-8.01, -4.79, 34.94], [-5.94, -3.6, 34.6], [-9.2, 1.26, 33.08], [-7.11, -2.31, 32.99], [-7.96, -4.59, 32.53], [-4.89, 4.21, 43.5], [-2.88, 5.36, 43.1], [-3.69, 3.01, 43.17], [-4.06, 1.92, 41.47], [-4.88, 4.28, 41.12], [-5.69, 1.95, 40.79], [-3.19, 4.37, 39.41], [-4.0, 2.03, 39.07], [-4.81, 4.42, 38.72], [-5.18, 3.34, 37.34], [-3.14, 4.53, 37.02], [-3.93, 2.2, 36.65], [-1.46, -0.08, 35.27], [-5.15, 3.48, 34.94], [-3.08, 4.66, 34.59], [-3.45, 3.65, 33.08], [-1.4, 0.08, 32.94], [-5.07, 3.69, 32.58], [-7.76, 0.67, 43.5], [-5.75, 1.82, 43.1], [-6.55, -0.53, 43.17], [-6.92, -1.62, 41.47], [-7.74, 0.74, 41.12], [-8.55, -1.59, 40.79], [-6.06, 0.83, 39.41], [-6.87, -1.51, 39.07], [-7.68, 0.88, 38.72], [-8.05, -0.2, 37.34], [-6.0, 1.0, 37.01], [-6.8, -1.34, 36.66], [-7.19, 2.28, 35.27], [-8.0, -0.06, 35.0], [-5.96, 1.14, 34.58], [-6.34, 0.08, 33.09], [-7.15, 2.39, 32.89], [-7.98, 0.08, 32.64], [-2.02, 3.03, 43.5], [-8.62, -1.72, 43.1], [-9.42, -4.07, 43.17], [-1.19, 0.74, 41.47], [-2.01, 3.1, 41.12], [-2.82, 0.77, 40.79], [-8.93, -2.71, 39.41], [-1.14, 0.85, 39.07], [-1.94, 3.24, 38.72], [-2.32, 2.16, 37.34], [-8.86, -2.54, 37.01], [-1.07, 1.03, 36.65], [-10.06, -1.25, 35.28], [-2.28, 2.31, 34.93], [-8.81, -2.42, 34.6], [-9.17, -3.44, 33.07], [-9.98, -1.11, 32.99], [-2.18, 2.6, 32.43], [-4.89, -0.51, 43.5], [-2.88, 0.64, 43.1], [-3.69, -1.71, 43.17], [-4.06, -2.8, 41.47], [-4.88, -0.44, 41.12], [-5.69, -2.77, 40.79], [-3.19, -0.35, 39.41], [-4.0, -2.69, 39.07], [-4.81, -0.3, 38.72], [-5.18, -1.38, 37.34], [-3.14, -0.18, 37.0], [-3.94, -2.52, 36.66], [-4.33, 1.1, 35.27], [-5.14, -1.24, 34.93], [-3.09, -0.04, 34.58], [-3.46, -1.12, 33.07], [-4.24, 1.22, 32.93], [-5.11, -1.08, 32.52]], "largest_force_eV_per_A": 0.029}, "notes_on_the_results": {"warnings": ["The joined cell has rearranged, moving an atom of Ag in AgGaS₂ by 1.3 Å, and another search could end elsewhere.", "The crystals have begun to react or mix, and the values include that. These atoms have lost at least half of their shortest bonds to their own crystal, and are bonded to the other: 1 S of AgGaS₂ (from Ag to B)."]}, "run_times": ["structure search with the learned potential PET-MAD and D3 (170 atoms): 212 s on 16 vCPUs (Intel Xeon).", "r²SCAN+rVV10 potentials and edges of a bulk crystal in our DFT code (8 atoms): 6 s on 16 vCPUs (AMD EPYC).", "HSE06 band edges of a bulk crystal in our DFT code (8 atoms): 11 s on 16 vCPUs (AMD EPYC).", "r²SCAN+rVV10 relaxation of a slab in our DFT code, 5 runs (80 to 170 atoms): 115 to 1,937 s each on 16 vCPUs (Intel Xeon).", "r²SCAN+rVV10 single point of a slab in our DFT code, 2 runs (170 atoms): 267 to 622 s each on 60 vCPUs (Intel Xeon).", "r²SCAN+rVV10 single point of a slab in our DFT code, 3 runs (80 to 90 atoms): 54 to 387 s each on 16 vCPUs (AMD EPYC, Intel Xeon)."]}